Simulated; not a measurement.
{"formula": "Zr2S3", "space_group": "R-3", "property": "plasma frequency and Fermi velocity", "method": {"name": "r²SCAN", "program": "The DFT code and BoltzTraP2 26.3.1", "known_error": "In our tests on 28 metals, its plasma frequencies missed the measured ones by 13% in the median and were mostly too high, most of all in the magnets Fe and FeSn, at 1.7 and 2.6 times the measured."}, "notes": ["BoltzTraP2 interpolated the bands from 226 irreducible k-points. The sums over the Fermi surface are at 300 K, without spin–orbit coupling. The plasma frequency is Drude's, unscreened. All electrons are taken to have one mean free path λ, which isn't calculated. Correlations that make electrons heavier are left out."], "values": {"plasma_frequency_eV": 2.92, "rms_fermi_velocity_1e5_m_per_s": 4.23, "resistivity_times_mean_free_path_1e-16_ohm_m2": 25.1, "lowest_plasma_frequency_eV": 1.47, "highest_plasma_frequency_eV": 3.42, "resistivity_times_mean_free_path_along_best_axis_1e-16_ohm_m2": 18.4, "resistivity_times_mean_free_path_along_worst_axis_1e-16_ohm_m2": 92.7}, "structure": {"cell": {"a": 6.273, "c": 18.573}, "sites": [["Zr", "3a", 0, 0, 0], ["Zr", "3b", 0, 0, 0.5], ["Zr", "6c", 0, 0, 0.1685], ["S", "18f", 0.0019, 0.3376, 0.2504]], "relaxed_in": "r²SCAN", "starting_structure": "a guess, made by putting other elements into another crystal's structure, and relaxing or resizing it with learned potentials"}, "ground_state": {"method": "r²SCAN", "program": "dft", "energy_above_hull_meV_per_atom": 46, "magnetic_order": "none"}, "notes_on_the_results": {"notes": ["The plasma frequency is 3.42 eV in the ab plane and 1.47 along c, with a root mean square of 2.92. On their own k-mesh, these sums have 0.39 states per eV and atom at the Fermi level.", "The resistivity times λ is 18.4 × 10⁻¹⁶ Ω m² in the ab plane and 92.7 along c, with a harmonic mean of 25.1.", "The remaining notes are on the crystal's structure and ground state.", "The crystal lies 46 meV per atom above another structure of this formula, one built by analogy with a form of Zr₂Se₃, in space group C2/m."]}, "run_times": {"this_property": ["r²SCAN single point with band energies, 3 runs (10 atoms, 245 k-points): from 7 s (bands at 74 k-points) to 11 s (bands at 320 k-points) on 16 vCPUs (AMD EPYC), summing to 29 s.", "BoltzTraP2, band interpolation and Boltzmann transport, 2 runs (10 atoms, 4 bands): 3 s (74 irreducible k-points) and 3 s (226 irreducible k-points) on 4 vCPUs (AMD EPYC).", "Together these used 8.1 vCPU-minutes."]}}